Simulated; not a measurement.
{"formula": "La2YSi2", "space_group": "P4/mbm", "property": "a calculation that gave no result", "of": {"calculation": "magnetocrystalline anisotropy", "settings": {"functional": "r2SCAN", "self-consistent": false}}, "method": {"name": "magnetocrystalline anisotropy, for the crystal as relaxed in r²SCAN", "program": "dft"}, "caution": "The crystal's structure or ground state is in some doubt; see the notes after the results.", "structure": {"cell": {"a": 7.717, "c": 4.545}, "sites": [["La", "4g", 0.1766, 0.6766, 0], ["Y", "2b", 0, 0, 0.5], ["Si", "4h", 0.3867, 0.8867, 0.5]], "relaxed_in": "r²SCAN", "starting_structure": "a guess, made by putting other elements into another crystal's structure, and relaxing or resizing it with learned potentials"}, "ground_state": {"method": "r²SCAN", "program": "dft", "energy_above_hull_meV_per_atom": 0, "magnetic_order": "ferromagnetic", "kind_of_order_is_decided_in_this_method": false}, "notes_on_the_results": {"notes": ["The anisotropy is not settled, since the spins' response to spin–orbit coupling could not be solved.", "The remaining notes are on the crystal's structure and ground state.", "The magnetic order is undecided, since the lowest states are too close to rank with confidence. DFT often gives a metal weak moments that the real one lacks, so this one's may not be real."]}, "run_times": {"this_calculation": ["r²SCAN single point with force-theorem magnetic anisotropy, stopped by an error (10 atoms, 200 k-points, spin-polarised): 49 s on 16 vCPUs (Intel Xeon)."]}}